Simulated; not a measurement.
{"series": "Single impacts of He at 25 eV on bare Si(100), with buckled dimers (p(2×2)), after adding 13.5 F per nm², along the normal", "what_changes": "the aim", "about": "These values are gathered from the members' own records, and the series may have further members that aren't given here. A pair of members is compared in the methods that have both. The methods disagree on it if two put it in opposite orders, each by more than any stated margin, and it's otherwise too close to tell if one is within that margin. Signs are counted likewise. A percentage is null where the mean size is within the margin. Agreement between methods doesn't show that they're right.", "quantities": [{"quantity": "the share of its energy that the projectile takes away, in %", "methods_and_checks": ["Each value is from one trajectory of a neutral atom into a slab at rest, by Born–Oppenheimer dynamics in VASP in the functional that is named. It hasn't been checked against measurements. The periodic cells are small, which can change what leaves and the damage. Such cells were tested against much larger ones with Ar, on a learned potential. Where either cell lost an atom off its top, both lost as many in about 70%. The counts of broken bonds differed by 28% of their mean. Bonds are judged by distance."], "members": [{"member": "a point 0.1 Å from the highest Si atom", "note": "In r²SCAN: The He is reflected, and keeps 16.40 eV (65.6% of its energy). Nothing else leaves within 202 fs. No bond is left broken or new. Its own record lists a doubt.", "r²SCAN": 65.6, "PBEsol": 65.4, "RPBE": 65.6}, {"member": "point 1 of an evenly scattered sequence", "note": "In r²SCAN: The He is reflected, and keeps 6.69 eV (26.7% of its energy). Nothing else leaves within 271 fs. Once relaxed, atoms of the slab that have moved by over 1 Å: 3 F (the deepest began 0.5 Å beneath the host's top), of which 1 took a like atom's place (1 with no change of bonds, as when a group turns). The furthest move is 2.75 Å. Bonds between its remaining atoms that are broken: none. New ones: none. That is only a rearrangement, within 0.2 eV of the untouched slab's energy.", "r²SCAN": 26.7}]}, {"quantity": "the projectile's greatest depth beneath the host's highest atom, in Å", "methods_and_checks": ["Each value is from one trajectory of a neutral atom into a slab at rest, by Born–Oppenheimer dynamics in VASP in the functional that is named. It hasn't been checked against measurements."], "members": [{"member": "a point 0.1 Å from the highest Si atom", "note": "Its own record lists a doubt.", "r²SCAN": -0.76, "PBEsol": -0.77, "RPBE": -0.77}, {"member": "point 1 of an evenly scattered sequence", "r²SCAN": 1.2}]}, {"quantity": "the greatest kinetic energy of any of the slab's atoms, in eV", "methods_and_checks": ["Each value is from one trajectory of a neutral atom into a slab at rest, by Born–Oppenheimer dynamics in VASP in the functional that is named. It hasn't been checked against measurements."], "members": [{"member": "a point 0.1 Å from the highest Si atom", "note": "Its own record lists a doubt.", "r²SCAN": 6.99, "PBEsol": 7.0, "RPBE": 6.93}, {"member": "point 1 of an evenly scattered sequence", "r²SCAN": 7.0}]}, {"quantity": "the potential energy at the step with the greatest force on the projectile, in eV", "methods_and_checks": ["Single points in VASP on structures from one r²SCAN trajectory for each member, counted from the slab at rest and the projectile far away. All the methods share those structures, and what an impact leaves is partly chance, so their agreement doesn't make a jump between members a trend. No such energy has been checked against a measurement."], "members": [{"member": "a point 0.1 Å from the highest Si atom", "note": "Its own record lists a doubt.", "r²SCAN": 21.72, "r²SCAN+rVV10": 21.7, "PBEsol": 21.71, "RPBE": 22.38}, {"member": "point 1 of an evenly scattered sequence", "r²SCAN": 15.29, "r²SCAN+rVV10": 15.24, "PBEsol": 14.46, "RPBE": 15.32}], "agreement": {"margin": 0.2, "all methods": {"on_each_member's_sign": {"agree": 2, "disagree": 0}, "on_each_pair's_order": {"agree": 1, "disagree": 0}}, "r²SCAN+rVV10 against r²SCAN": {"on_each_member's_sign": {"agree": 2, "disagree": 0}, "on_each_pair's_order": {"agree": 1, "disagree": 0}, "mean_difference": -0.035, "mean_absolute_difference_as_percent_of_the_mean_size": 0.2, "mean_absolute_difference_in_changes_between_members_as_percent_of_their_mean_size": 0.5}, "PBEsol against r²SCAN": {"on_each_member's_sign": {"agree": 2, "disagree": 0}, "on_each_pair's_order": {"agree": 1, "disagree": 0}, "mean_difference": -0.42, "mean_absolute_difference_as_percent_of_the_mean_size": 2.3, "mean_absolute_difference_in_changes_between_members_as_percent_of_their_mean_size": 12.8}, "RPBE against r²SCAN": {"on_each_member's_sign": {"agree": 2, "disagree": 0}, "on_each_pair's_order": {"agree": 1, "disagree": 0}, "mean_difference": 0.345, "mean_absolute_difference_as_percent_of_the_mean_size": 1.9, "mean_absolute_difference_in_changes_between_members_as_percent_of_their_mean_size": 9.8}}}]}